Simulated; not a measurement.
{"step": "cyclo[CH2CH2CH2CH2CH]* → cyclo[CH2CH2CH2CHCH]* + H*", "face": "TiN(100)", "method": "r²SCAN+rVV10 single points in two plane-wave PAW programs, our DFT code and VASP 6.6.1 (at 600 eV, mostly on its GW or hard potentials, with real-space projectors and from a rough start in RPBE), on a saddle and the minima on its two sides, as rev-vdW-DF2 made them from a learned potential's path. They share the slab of 96 atoms, the k-mesh and the smearing. Both values are without spin, so that they can be compared. rev-vdW-DF2 found no moment at the saddle, though r²SCAN may have a lower, magnetic state. The minima needn't be the lowest states of the reactants and products, and a star marks what is adsorbed. This tests the programs, and says nothing of the functional's own error.", "bonded": {"before": "C to 1 Ti", "top": "C to 1 Ti; H to 1 Ti", "after": "H to 1 Ti"}, "top_above_the_minimum_before_it_eV": {"our DFT code": 1.162, "VASP": 1.161, "difference": "0.001 eV, 0.1% of their mean size"}, "top_above_the_minimum_after_it_eV": {"our DFT code": 0.538, "VASP": 0.535, "difference": "0.003 eV, 0.6% of their mean size"}, "run_times": ["r²SCAN+rVV10 single point on a slab in our DFT code, with a search for lower electronic states, 3 runs (110 atoms): 164 to 512 s each on 16 vCPUs (AMD EPYC, Intel Xeon)."]}